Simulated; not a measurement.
{"material": "C2/c Cu₆Sn₅(110) on Pnma LaAsTe(100)", "family": "metals on semiconductors and insulators", "design": {"substrate": "LaAsTe", "film": "Cu6Sn5", "fit": 1}, "method": "One abrupt interface between two stoichiometric slabs in vacuum, at 0 K, with the film strained to the substrate. Indices are on the axes of each space group's standard setting. Each crystal was relaxed beforehand in r²SCAN+rVV10 in VASP. The learned potential PET-MAD ranked its faces and endings, and with D3 chose the arrangement, and but for magnetic metals and some other magnets set the film's thinning and inner displacements and each slab's far face, which DFT holds as they are. r²SCAN+rVV10 in our DFT code (PAW, 480 eV, dipole correction) relaxed up to 6 Å on each side of the interface, and the same atoms of each slab alone, for up to three pairs of endings. The values are those of the pair with the highest work of separation less the cost of its two cuts, which is the potential's less what the bare slabs gain in DFT. Band edges are those of the unstrained bulk crystals in HSE06, plus any spin–orbit shift, lined up by the atoms' potentials in each slab's middle, and followed to the interface along any field there. The spin–orbit shifts of LaAsTe are HSE06's own, on that build. They're how far the whole zone's edges move, against the mean potential, when the coupling is turned on.", "check_against_measurements": {"summary": "The barriers were compared with published measurements on 249 pairs, whatever face was measured and with a pair's two barriers related by its measured gap, and were 0.45 eV off for electrons and 0.53 for holes (root mean square), with the largest misses on wide gaps. Their differences between two substrates under one metal beat predicting none, though for electrons only narrowly without the gaps of over 5 eV, but those between two metals on one substrate didn't: they were 0.44 eV off against 0.38, though 70% of those measured at 0.2 eV or more had the right sign. The works were compared with those of 62 pairs, mostly from liquid drops on ceramics or glass and then raised by 28% (the median by which the solid metals' calculated surface energies exceed their liquids' measured surface tensions), and were 0.76 J/m² too high on average, most of all on nitrides, SiC and diamond, and their differences were worse than predicting none (1.04 against 0.54 J/m²). The dipole is unchecked. Where two metals' barriers were calculated to differ by 0.65 eV or more, the measured difference was typically a third of that, so a ranking of metals is the calculation's, and may not hold in real contacts. The 25 electron barriers that were calculated at 0.6 eV or less, with 1.5 eV or more for holes, were 0.5 eV too low on average. About a fifth of the library was added after this comparison: most of its magnets, ordered alloys and semimetals, every crystal of over 24 atoms, and those with Pr, Nd or a noble gas. Eleven electron barriers with those metals, seven of them Cr's, were then 0.77 eV off, or 0.43 without Cr on BN, which was 2.2 eV too low. Three more were stopped unfinished.", "properties": {"electron barrier": {"bar": "missed, with an error in a change of substrate of 0.63 eV, against a bar of 0.40 and 1.31 for predicting no change", "least_change_taken_as_resolved": "0.65 eV"}, "hole barrier": {"bar": "missed, with an error in a change of substrate of 0.80 eV, against a bar of 0.40 and 1.71 for predicting no change", "least_change_taken_as_resolved": "0.8 eV"}}, "failed": {"a barrier's change between two metals on one substrate": "an error of 0.44 eV, against a bar of 0.40 and 0.38 for predicting no change", "work of separation": "an error in a change of 1.04 J/m², against a bar of 0.45 and 0.54 for predicting no change"}}, "known_limit": "Against measurements of liquid metals on crystals with a gap, this method's works of separation did worse than predicting no change. They are those of ideal, clean faces, and can be many times the measured ones, above all on diamond, SiC and nitrides.", "warnings": ["Nothing tests how far the two crystals would react in time, or whether this interface could be grown. Other faces, endings or oxygen contents can give very different values."], "caution": "Some of these results are doubtful; see the notes after them.", "substrate": {"formula": "LaAsTe", "space_group": "Pnma", "lattice_lengths_A": [7.898, 4.183, 10.36], "face": "(100)", "cells_in_the_ending": 1, "outer_planes_before_relaxing": "La, AsTe at 1.5 Å, AsTe at 2.9 Å", "on_the_relaxed_bare_face": "each element's outermost atom lies at a depth of 0.0 Å for La, 0.9 Å for Te and 1.1 Å for As", "hse06_gap_eV": 0.4, "r2scan_rvv10_gap_without_spin_orbit_coupling_eV": 0.27, "spin_orbit_coupling_included": true, "bare_ionisation_energy_eV": 2.56, "bare_electron_affinity_eV": 2.16}, "film": {"formula": "Cu6Sn5", "space_group": "C2/c", "lattice_lengths_A": [10.944, 7.237, 9.824], "face": "(110)", "cells_in_the_ending": 1, "outer_planes_before_relaxing": "Sn, CuSn at 0.7 Å, CuSn at 1.1 Å, Cu₂Sn₂ at 2.1 Å", "on_the_relaxed_bare_face": "each element's outermost atom lies at a depth of 0.0 Å for Sn and 1.0 Å for Cu", "note": "The lattice lengths are the unstrained crystal's, and the bare levels the strained film's.", "bare_work_function_eV": 4.42}, "fit": "2 cells of Cu₆Sn₅(110) on 3 of LaAsTe(100), with [1-12] along [011], in 130.0 Å² and 196 atoms; the film is strained by +1.5% and +0.2% in the plane and −0.5% along its normal", "values": {"electron_barrier_eV": 0.2, "hole_barrier_eV": 0.21, "work_of_separation_J_per_m2": 1.09, "shortest_distance_across_A": 2.57, "interface_dipole_eV": 2.07}, "standard_errors": {}, "definitions": {"electron_barrier_eV": "The substrate's conduction edge less the Fermi level.", "hole_barrier_eV": "The Fermi level less the substrate's valence edge.", "work_of_separation_J_per_m2": "The energy to part the interface into two relaxed slabs, with the film still strained.", "shortest_distance_across_A": "The shortest distance between an atom of the substrate and one of the film.", "interface_dipole_eV": "How far joining raises the film's levels against the substrate's, from where a common vacuum level puts them."}, "search": ["the learned potential PET-MAD, with D3's dispersion, relaxed 48 placings of 3 pairs of endings, and has a work of separation of 1.00 J/m² for this one", "LaAsTe ends, before relaxing and in one cell of its face, in La, AsTe at 1.5 Å, AsTe at 2.9 Å", "Cu₆Sn₅ ends, before relaxing and in one cell of its face, in Sn, CuSn at 0.7 Å, CuSn at 1.1 Å, Cu₂Sn₂ at 2.1 Å"], "other_endings": null, "bonding": "shortest distance across 2.57 Å (Cu–Te, the film's atom first); contacts within 1.17 times their covalent radii and 0.7 Å of both atoms' shortest: Cu–Te 0.8 per nm² at 2.57 Å, Cu–As 0.8 per nm² at 2.60 Å, Sn–As 0.8 per nm² at 2.82 Å, Cu–La 4.6 per nm² at 2.90–3.48 Å, Sn–Te 3.1 per nm² at 2.99–3.07 Å, Sn–La 5.4 per nm² at 3.21–3.70 Å", "structure": {"cell_A": [[4.183, 10.36, 0.0], [-12.55, 0.0, 0.0], [0.0, 0.0, 50.4]], "symbols": "La Te As As Te La La Te As As Te La La Te As As Te La La Te As As Te La La Te As As Te La La Te As As Te La La Te As As Te La La Te As As Te La La Te As As Te La La Te As As Te La La Te As As Te La La Te As As Te La La Te As As Te La La Te As As Te La La Te As As Te La La Te As As Te La La Te As As Te La La Te As As Te La Cu Cu Sn Sn Sn Cu Cu Cu Sn Cu Cu Sn Cu Cu Cu Sn Sn Sn Cu Cu Sn Sn Cu Cu Sn Sn Sn Cu Cu Cu Sn Cu Cu Sn Cu Cu Cu Sn Sn Sn Cu Cu Sn Sn Cu Cu Sn Sn Sn Cu Cu Cu Sn Cu Cu Sn Cu Cu Cu Sn Sn Sn Cu Cu Sn Sn Cu Cu Sn Sn Sn Cu Cu Cu Sn Cu Cu Sn Cu Cu Cu Sn Sn Sn Cu Cu Sn Sn", "substrate_atoms": 108, "positions_from_the_learned_potential_A": [[-7.33, 6.82, 7.44], [-5.24, 8.96, 8.24], [-5.24, 4.86, 8.54], [-7.33, 5.61, 9.97], [-7.31, 1.61, 9.94], [-7.33, 8.92, 10.94], [-5.23, 3.51, 11.35], [-5.23, 6.81, 12.33], [-5.25, 0.43, 12.44], [-7.32, 9.96, 13.81], [-7.32, 3.62, 13.84], [-7.32, 6.79, 14.87], [-5.23, 1.61, 15.29], [-5.23, 8.8, 16.33], [-5.23, 4.78, 16.36], [-7.32, 5.58, 17.76], [-7.32, 1.56, 17.79], [-7.32, 8.75, 18.82], [-5.23, 3.57, 19.24], [-5.23, 6.74, 20.28], [-5.23, 0.4, 20.31], [-7.32, 9.96, 21.7], [-7.32, 3.62, 21.74], [-7.32, 6.79, 22.77], [-5.23, 1.61, 23.19], [-5.23, 8.8, 24.23], [-5.23, 4.78, 24.26], [-7.32, 5.59, 25.61], [-7.31, 1.62, 25.74], [-7.34, 8.62, 26.71], [-5.24, 3.71, 27.16], [-5.19, 6.78, 28.13], [-5.09, 0.47, 28.18], [-7.37, 9.96, 29.44], [-7.36, 3.8, 29.82], [-5.18, 1.71, 30.89], [-3.14, 6.82, 7.44], [-1.05, 8.96, 8.24], [-1.06, 4.86, 8.54], [-3.14, 5.61, 9.97], [-3.13, 1.61, 9.94], [-3.15, 8.92, 10.94], [-1.04, 3.51, 11.35], [-1.05, 6.81, 12.33], [-1.06, 0.43, 12.44], [-3.14, 9.96, 13.81], [-3.14, 3.62, 13.84], [-3.14, 6.79, 14.87], [-1.05, 1.61, 15.29], [-1.05, 8.8, 16.33], [-1.05, 4.78, 16.36], [-3.14, 5.58, 17.76], [-3.14, 1.56, 17.79], [-3.14, 8.75, 18.82], [-1.05, 3.57, 19.24], [-1.05, 6.74, 20.28], [-1.05, 0.4, 20.31], [-3.14, 9.96, 21.7], [-3.14, 3.62, 21.74], [-3.14, 6.79, 22.77], [-1.05, 1.61, 23.19], [-1.05, 8.8, 24.23], [-1.05, 4.78, 24.26], [-3.19, 5.62, 25.63], [-3.13, 1.64, 25.7], [-3.16, 8.76, 26.75], [-1.06, 3.7, 27.08], [-1.04, 6.82, 28.21], [-1.05, 0.39, 28.1], [-2.86, 10.05, 29.54], [-3.13, 3.83, 29.66], [-1.03, 1.68, 30.71], [1.04, 6.82, 7.44], [3.13, 8.96, 8.24], [-9.42, 4.86, 8.54], [1.04, 5.61, 9.97], [-11.5, 1.61, 9.94], [1.03, 8.92, 10.94], [-9.41, 3.51, 11.35], [-9.42, 6.81, 12.33], [-9.43, 0.43, 12.44], [1.05, 9.96, 13.81], [1.05, 3.62, 13.84], [1.05, 6.79, 14.87], [-9.41, 1.61, 15.29], [3.14, 8.8, 16.33], [-9.41, 4.78, 16.36], [1.05, 5.58, 17.76], [-11.5, 1.56, 17.79], [1.05, 8.75, 18.82], [-9.41, 3.57, 19.24], [-9.41, 6.74, 20.28], [-9.41, 0.4, 20.31], [1.05, 9.96, 21.7], [1.05, 3.62, 21.74], [1.05, 6.79, 22.77], [-9.41, 1.61, 23.19], [3.14, 8.8, 24.23], [-9.41, 4.78, 24.26], [1.05, 5.61, 25.61], [-11.49, 1.61, 25.74], [1.06, 8.73, 26.74], [-9.39, 3.7, 27.12], [-9.45, 6.76, 28.14], [-9.63, 0.41, 28.0], [1.05, 9.92, 29.64], [1.06, 3.71, 29.52], [-9.42, 1.51, 30.7], [-1.49, 3.94, 42.79], [2.73, 6.83, 42.76], [-6.0, 4.21, 42.96], [-3.21, 2.24, 42.25], [0.41, 2.4, 42.23], [-3.64, 4.93, 41.94], [0.62, 7.72, 41.83], [-8.28, 5.02, 41.79], [-1.08, 5.85, 41.25], [-1.53, 0.67, 40.78], [-9.92, 3.26, 40.82], [2.08, 5.85, 40.5], [-11.72, 1.35, 39.85], [0.41, 3.93, 39.78], [-7.89, 6.59, 39.65], [-7.36, 3.93, 39.61], [-4.13, 4.0, 39.47], [-1.38, 2.31, 38.64], [-1.64, 5.01, 38.68], [2.6, 7.37, 38.34], [-10.17, 2.59, 38.17], [0.73, 5.49, 37.55], [-12.07, 0.69, 37.41], [-7.8, 3.12, 37.04], [-8.1, 5.82, 37.04], [-5.3, 4.09, 36.22], [-2.01, 4.23, 36.13], [-1.6, 1.55, 36.09], [-9.82, 4.19, 35.8], [2.28, 6.74, 35.71], [0.9, 2.31, 35.49], [-3.69, 2.32, 34.9], [0.56, 5.0, 34.8], [-8.21, 2.34, 34.46], [-1.19, 3.21, 33.78], [-1.72, 5.74, 34.02], [2.57, 8.47, 33.7], [-9.3, 6.11, 33.12], [-2.1, 0.64, 33.62], [-3.47, 4.17, 32.72], [0.43, 1.35, 33.17], [-7.76, 3.97, 32.4], [-0.26, 5.31, 31.93], [-10.61, 3.51, 32.9], [-5.67, 9.12, 42.79], [-5.63, 1.65, 42.76], [2.36, 9.4, 42.96], [-7.39, 7.42, 42.25], [-3.77, 7.58, 42.23], [-7.83, 10.11, 41.94], [-7.75, 2.54, 41.83], [0.08, 10.2, 41.79], [-9.45, 0.67, 41.25], [-5.72, 5.85, 40.78], [-1.55, 8.44, 40.82], [-6.29, 0.67, 40.5], [-3.36, 6.53, 39.85], [-3.77, 9.11, 39.78], [-3.7, 1.41, 39.65], [1.01, 9.11, 39.61], [-8.32, 9.18, 39.47], [-5.56, 7.49, 38.64], [-5.83, 10.19, 38.68], [-5.76, 2.19, 38.34], [-1.8, 7.77, 38.17], [-7.64, 0.31, 37.55], [-3.71, 5.87, 37.41], [0.6, 8.25, 37.04], [-3.88, 0.6, 37.1], [3.04, 9.26, 36.25], [-6.22, 9.47, 36.13], [-5.76, 6.7, 36.11], [-1.5, 9.29, 36.0], [-6.04, 1.57, 35.88], [-3.25, 7.4, 35.3], [-7.84, 7.57, 34.93], [-3.72, 10.03, 34.96], [0.08, 7.72, 34.34], [-5.52, 8.15, 34.01], [-9.98, 0.42, 33.83], [-5.75, 3.05, 33.73], [-5.54, 0.19, 33.67], [-6.15, 5.72, 33.51], [-7.61, 9.21, 32.54], [-3.6, 6.82, 32.72], [0.61, 9.35, 32.11], [-4.01, 9.35, 32.29], [-1.5, 7.95, 30.96]], "relaxed_positions_A": [[-7.33, 6.82, 7.44], [-5.24, 8.96, 8.24], [-5.24, 4.86, 8.54], [-7.33, 5.61, 9.97], [-7.31, 1.61, 9.94], [-7.33, 8.92, 10.94], [-5.23, 3.51, 11.35], [-5.23, 6.81, 12.33], [-5.25, 0.43, 12.44], [-7.32, 9.96, 13.81], [-7.32, 3.62, 13.84], [-7.32, 6.79, 14.87], [-5.23, 1.61, 15.29], [-5.23, 8.8, 16.33], [-5.23, 4.78, 16.36], [-7.32, 5.58, 17.76], [-7.32, 1.56, 17.79], [-7.32, 8.75, 18.82], [-5.23, 3.57, 19.24], [-5.23, 6.74, 20.28], [-5.23, 0.4, 20.31], [-7.32, 9.96, 21.7], [-7.32, 3.62, 21.74], [-7.32, 6.79, 22.77], [-5.23, 1.61, 23.19], [-5.23, 8.8, 24.23], [-5.23, 4.78, 24.26], [-7.31, 5.6, 25.67], [-7.33, 1.57, 25.75], [-7.3, 8.66, 26.71], [-5.27, 3.64, 27.15], [-5.22, 6.73, 28.08], [-5.17, 0.38, 28.12], [-7.33, 9.98, 29.5], [-7.4, 3.82, 29.75], [-5.3, 1.69, 30.8], [-3.14, 6.82, 7.44], [-1.05, 8.96, 8.24], [-1.06, 4.86, 8.54], [-3.14, 5.61, 9.97], [-3.13, 1.61, 9.94], [-3.15, 8.92, 10.94], [-1.04, 3.51, 11.35], [-1.05, 6.81, 12.33], [-1.06, 0.43, 12.44], [-3.14, 9.96, 13.81], [-3.14, 3.62, 13.84], [-3.14, 6.79, 14.87], [-1.05, 1.61, 15.29], [-1.05, 8.8, 16.33], [-1.05, 4.78, 16.36], [-3.14, 5.58, 17.76], [-3.14, 1.56, 17.79], [-3.14, 8.75, 18.82], [-1.05, 3.57, 19.24], [-1.05, 6.74, 20.28], [-1.05, 0.4, 20.31], [-3.14, 9.96, 21.7], [-3.14, 3.62, 21.74], [-3.14, 6.79, 22.77], [-1.05, 1.61, 23.19], [-1.05, 8.8, 24.23], [-1.05, 4.78, 24.26], [-3.21, 5.62, 25.7], [-3.15, 1.56, 25.73], [-3.16, 8.69, 26.74], [-1.11, 3.68, 27.07], [-1.1, 6.78, 28.3], [-0.94, 0.39, 27.99], [-3.25, 10.06, 29.56], [-3.2, 3.81, 29.64], [-1.14, 1.65, 30.67], [1.04, 6.82, 7.44], [3.13, 8.96, 8.24], [-9.42, 4.86, 8.54], [1.04, 5.61, 9.97], [-11.5, 1.61, 9.94], [1.03, 8.92, 10.94], [-9.41, 3.51, 11.35], [-9.42, 6.81, 12.33], [-9.43, 0.43, 12.44], [1.05, 9.96, 13.81], [1.05, 3.62, 13.84], [1.05, 6.79, 14.87], [-9.41, 1.61, 15.29], [3.14, 8.8, 16.33], [-9.41, 4.78, 16.36], [1.05, 5.58, 17.76], [-11.5, 1.56, 17.79], [1.05, 8.75, 18.82], [-9.41, 3.57, 19.24], [-9.41, 6.74, 20.28], [-9.41, 0.4, 20.31], [1.05, 9.96, 21.7], [1.05, 3.62, 21.74], [1.05, 6.79, 22.77], [-9.41, 1.61, 23.19], [3.14, 8.8, 24.23], [-9.41, 4.78, 24.26], [1.03, 5.58, 25.63], [-11.53, 1.58, 25.74], [1.04, 8.65, 26.75], [-9.42, 3.68, 27.12], [-9.41, 6.79, 28.33], [-9.46, 0.47, 28.17], [0.96, 9.95, 29.6], [0.96, 3.72, 29.46], [-9.55, 1.76, 30.92], [-1.44, 3.88, 42.74], [2.79, 6.77, 42.71], [-5.95, 4.15, 42.91], [-3.15, 2.18, 42.2], [0.47, 2.34, 42.18], [-3.59, 4.87, 41.89], [0.68, 7.66, 41.78], [-8.23, 4.96, 41.75], [-1.03, 5.78, 41.2], [-1.48, 0.6, 40.73], [-9.86, 3.2, 40.78], [2.13, 5.79, 40.45], [-11.67, 1.29, 39.8], [0.47, 3.87, 39.73], [-7.83, 6.53, 39.6], [-7.3, 3.87, 39.57], [-4.08, 3.93, 39.42], [-1.32, 2.25, 38.59], [-1.59, 4.94, 38.64], [2.66, 7.3, 38.29], [-10.11, 2.53, 38.12], [0.78, 5.42, 37.5], [-12.02, 0.63, 37.36], [-7.73, 3.04, 36.95], [-8.02, 5.76, 37.0], [-5.26, 4.03, 36.16], [-1.95, 4.26, 36.03], [-1.52, 1.48, 36.05], [-9.79, 4.12, 35.89], [2.35, 6.68, 35.66], [1.06, 2.2, 35.35], [-3.6, 2.24, 34.9], [0.53, 4.92, 34.96], [-8.26, 2.37, 34.32], [-1.28, 2.97, 33.89], [-1.44, 5.63, 33.52], [2.66, 8.11, 33.45], [-9.4, 5.41, 33.41], [-1.96, 0.41, 33.6], [-3.42, 4.05, 32.7], [0.57, 1.44, 33.0], [-7.53, 3.89, 32.32], [1.81, 7.11, 30.98], [-11.96, 4.12, 32.43], [-5.62, 9.06, 42.74], [-5.58, 1.59, 42.71], [2.42, 9.33, 42.91], [-7.33, 7.36, 42.2], [-3.72, 7.52, 42.18], [-7.77, 10.05, 41.89], [-7.69, 2.48, 41.78], [0.14, 10.14, 41.75], [-9.39, 0.6, 41.2], [-5.66, 5.78, 40.73], [-1.5, 8.38, 40.78], [-6.23, 0.61, 40.45], [-3.3, 6.47, 39.8], [-3.71, 9.05, 39.73], [-3.65, 1.35, 39.6], [1.06, 9.05, 39.57], [-8.26, 9.11, 39.42], [-5.51, 7.43, 38.59], [-5.77, 10.12, 38.64], [-5.71, 2.12, 38.29], [-1.75, 7.71, 38.12], [-7.58, 0.24, 37.5], [-3.65, 5.81, 37.36], [0.67, 8.21, 36.99], [-3.84, 0.56, 37.05], [3.13, 9.18, 36.1], [-6.16, 9.39, 36.06], [-5.71, 6.63, 36.03], [-1.47, 9.22, 35.95], [-6.04, 1.5, 35.79], [-3.13, 7.25, 35.19], [-7.78, 7.44, 34.79], [-3.66, 9.97, 34.9], [0.11, 7.66, 34.37], [-5.43, 8.1, 33.92], [-9.9, 0.36, 33.75], [-5.66, 2.95, 33.7], [-5.48, 0.12, 33.6], [-6.03, 5.67, 33.4], [-7.58, 9.2, 32.51], [-3.58, 6.71, 32.65], [0.59, 9.27, 32.08], [-3.9, 9.28, 32.2], [-1.31, 7.38, 31.28]], "largest_force_eV_per_A": 0.042}, "notes_on_the_results": {"warnings": ["Alone, the slab of LaAsTe has states deep in its gap, as a face that isn't fully reconstructed does. Its bare levels, the dipole and the work may therefore be far from a real surface's, and so may the line-up where the crystals hardly bond.", "The joined cell has rearranged, moving an atom of Sn in Cu₆Sn₅ by 3.4 Å, and another search could end elsewhere.", "The crystals have begun to react or mix, and the values include that. These atoms have lost at least half of their shortest bonds to their own crystal, and are bonded to the other: 1 Sn of Cu₆Sn₅ (from Cu to Te).", "The comparison with measurements had no search of the whole zone, and took every spin–orbit shift from r²SCAN, so it doesn't test how the edges of LaAsTe are found here."], "why_null": "Values of other_endings that aren't known to be sound are left out."}, "run_times": ["structure search with the learned potential PET-MAD and D3 (196 atoms): 530 s on 16 vCPUs (Intel Xeon).", "r²SCAN+rVV10 potentials and edges of a bulk crystal in our DFT code (12 atoms): 10 s on 16 vCPUs (Intel Xeon).", "HSE06 band edges of a bulk crystal in our DFT code (12 atoms): 24 s on 16 vCPUs (AMD EPYC).", "r²SCAN+rVV10 relaxation of a slab in our DFT code, 7 runs (88 to 196 atoms): 124 to 3,374 s each on 16 vCPUs (AMD EPYC, Intel Xeon).", "r²SCAN+rVV10 single point of a slab in our DFT code, 3 runs (196 atoms): 789 to 1,290 s each on 60 vCPUs (Intel Xeon).", "r²SCAN+rVV10 single point of a slab in our DFT code, 4 runs (88 to 108 atoms): 270 to 773 s each on 16 vCPUs (Intel Xeon).", "HSE06 band edges of LaAsTe, at listed points and over the zone, in our DFT code (12 atoms): 36 s on 16 vCPUs (AMD EPYC).", "HSE06 band edges of LaAsTe over the zone, without and with spin–orbit coupling, each started from r²SCAN, in our DFT code (12 atoms): 912 s on 16 vCPUs (Intel Xeon)."]}